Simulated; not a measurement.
{"series": "Adsorption of AlCl3 on bare HfO₂", "what_changes": "its form and face", "about": "These values are gathered from the members' own records, and the series may have further members that aren't given here. A pair of members is compared in the methods that have both. The methods disagree on it if two put it in opposite orders, each by more than any stated margin, and it's otherwise too close to tell if one is within that margin. Signs are counted likewise. A percentage is null where the mean size is within the margin. Agreement between methods doesn't show that they're right.", "quantities": [{"quantity": "adsorption energy, in eV", "methods_and_checks": ["Plane-wave PAW DFT, with one adsorbate in a periodic slab's cell. A learned potential proposed the poses, r²SCAN+rVV10 relaxed the best, and the other functionals took its lowest structure, which they relaxed again on metals and left as it was elsewhere, so another form may be lower in them. Each value is for the lowest structure found in which the adsorbate stays whole, counted from the clean slab and the free adsorbate, and is negative for binding. A member that reacted in every start, or in effect in its lowest structure, is missing. Reactions weren't searched for and no barrier was calculated, so a member with no remark on a lower product may be only metastable too. Members can also differ in their cell, as each one's coverage shows, and unlike surfaces in their slab's thickness and in how fully they're ended."], "members": [{"member": "bare monoclinic HfO₂(-111)", "note": "0.8 per nm²; Al bonded to the surface's O at 1.74 Å; counted from the monomer, though its vapour can be largely dimers; its class is unchecked against measurements", "r²SCAN+rVV10": -3.6, "rev-vdW-DF2": -3.15, "RPBE-D3": -2.93, "HSE06-D3": -3.79, "ωB97M-V": -3.7}, {"member": "bare monoclinic HfO₂(001)", "note": "0.9 per nm²; Cl bonded to the surface's Hf at 2.54 Å; counted from a metastable form of the clean slab; counted from the monomer, though its vapour can be largely dimers; the search also met a lower product of a reaction, at -5.08 eV in r²SCAN+rVV10; its class is unchecked against measurements", "r²SCAN+rVV10": -3.65, "rev-vdW-DF2": -3.08, "RPBE-D3": -2.55, "HSE06-D3": -3.84, "ωB97M-V": -3.74}, {"member": "bare amorphous HfO₂", "note": "0.8 per nm²; Al bonded to the surface's O at 1.73 Å; counted from the monomer, though its vapour can be largely dimers; its class is unchecked against measurements", "r²SCAN+rVV10": -3.71, "rev-vdW-DF2": -3.28, "RPBE-D3": -3.03, "HSE06-D3": -3.87, "ωB97M-V": -3.79}], "agreement": {"margin": 0.05, "all methods": {"on_each_member's_sign": {"agree": 3, "disagree": 0}, "on_each_pair's_order": {"agree": 1, "disagree": 0, "too_close_to_tell": 2}}, "rev-vdW-DF2 against r²SCAN+rVV10": {"on_each_member's_sign": {"agree": 3, "disagree": 0}, "on_each_pair's_order": {"agree": 2, "disagree": 0, "too_close_to_tell": 1}, "mean_difference": 0.483, "mean_absolute_difference_as_percent_of_the_mean_size": 13.2, "mean_absolute_difference_in_changes_between_members_as_percent_of_their_mean_size": 127.3}, "RPBE-D3 against r²SCAN+rVV10": {"on_each_member's_sign": {"agree": 3, "disagree": 0}, "on_each_pair's_order": {"agree": 2, "disagree": 0, "too_close_to_tell": 1}, "mean_difference": 0.817, "mean_absolute_difference_as_percent_of_the_mean_size": 22.4, "mean_absolute_difference_in_changes_between_members_as_percent_of_their_mean_size": 390.9}, "HSE06-D3 against r²SCAN+rVV10": {"on_each_member's_sign": {"agree": 3, "disagree": 0}, "on_each_pair's_order": {"agree": 1, "disagree": 0, "too_close_to_tell": 2}, "mean_difference": -0.18, "mean_absolute_difference_as_percent_of_the_mean_size": 4.9, "mean_absolute_difference_in_changes_between_members_as_percent_of_their_mean_size": 27.3}, "ωB97M-V against r²SCAN+rVV10": {"on_each_member's_sign": {"agree": 3, "disagree": 0}, "on_each_pair's_order": {"agree": 1, "disagree": 0, "too_close_to_tell": 2}, "mean_difference": -0.09, "mean_absolute_difference_as_percent_of_the_mean_size": 2.5, "mean_absolute_difference_in_changes_between_members_as_percent_of_their_mean_size": 18.2}}}]}